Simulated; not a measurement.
{"subject": "Diffusion of the Co interstitial along the coincidence interface of Si-terminated CoSi2(111) with N-terminated wurtzite AlN(000-1)", "series": ["Interstitials diffusing along the coincidence interface of Si-terminated CoSi2(111) with N-terminated wurtzite AlN(000-1), in which the moving element changes", "Diffusion of the Co interstitial along interfaces of CoSi2 (fluorite), in which the liner or cap changes"], "method": "Plane-wave PAW r²SCAN, at a cutoff of 510 eV, with no spin–orbit coupling, zero-point energy, tunnelling or entropy. The periodic cell has 212 sites and one defect, 11.3 Å from its images. Its size is fixed, as are the atoms at its second interface, 12.4 Å away through the CoSi2 and 10.2 Å on the other side. The perfect crystal's cell has 96 sites, and meshes that are about as dense. A learned potential proposed the defect's forms and the hops between them, some of several atoms at once, from 4.5 Å into the CoSi2, where heights are negative, to 1.0 Å beyond the interface. An optimiser of ours then relaxed on r²SCAN's forces the forms that might be lowest, and the forms and saddles of the lowest routes, aiming at 0.03 eV/Å, on 4 k-points and with a Gaussian smearing of 0.25 eV. Those runs had no spin. Hops in which atoms pass from site to site in a ring round the cell, or that take an antisite about half its width from the rest of the defect, were left out. Each relaxed hop was traced from end to end, in steps that move no atom by more than about 1 Å, so a short one may have no points but its ends and its top. No frequencies were calculated. Each energy is a single point on 25 k-points, with a search for lower electronic states, extrapolated from a smearing of 0.15 eV. There the program solves a few k-points and interpolates to the rest, and the search's trials take a coarser mesh. The other methods are such single points on r²SCAN's deciding structures, on 25 k-points, scaled to their own volume of CoSi2: PBEsol (480 eV, lengths × 0.9993) and RPBE (480 eV, lengths × 1.0144). Lengths, charges and moments are r²SCAN's. A route is a chain of hops that carries the defect on without end, at least partly along the named direction, and its migration barrier is its highest point over that defect's lowest form. Forms with Co on the other element's site, beside an extra atom of that, were sought too, and a barrier counts from one if it's lowest. Hops to them weren't sought systematically, though any that turned up count, and that atom wasn't followed away. The clean interface has the crystal's composition, and a strongly bound defect may mean that a real one doesn't. Each migration barrier counts from the lowest state in its own cell, so where the interface binds the mover it can have a higher one than the crystal and still carry more.", "known_errors": "In random cases without a gap, a second search, twice as hard and on another potential, changed the easiest direction's value by 0.03 eV on average (2% of the mean value), and by over 0.1 eV in 4 of 32, and the other direction's by 0.02 eV on average (1% of the mean value), and by over 0.1 eV in 3 of 32. In tests, mostly of metals' grain boundaries, a new search in a cell of about twice the area changed the easiest direction's value by 0.15 eV on average (8% of the mean value), and by over 0.1 eV in 7 of 12, and the other direction's by 0.13 eV on average (6% of the mean value), and by over 0.1 eV in 3 of 11. One ordered boundary or interface at 0 K isn't a real one, which is more disordered and has many routes. ", "lab_check": "This sort missed its lab check, of activation energies along wires' interfaces. Differences between liners or caps were off by 0.39 eV, or 128% of their measured size. Real liners and caps are often amorphous, and ours are crystals.", "clean_interface": {"method": "r²SCAN", "surface_cells_of_wire_and_partner": [9, 13], "angle_between_their_shortest_lattice_vectors_deg": 13.9, "wire_strain_percent": 0, "partner_principal_strains_percent": [0.7, 0.7], "wire_thickness_A": 12.4, "partner_thickness_A": 10.2, "wire_atoms_in_a_full_layer": 27, "wire_atoms_added_at_the_interface": 0, "wires_outer_layers": [{"atoms": 27, "spacing_from_the_partners_first_layer_A": 2.49}], "pairs_across_the_interface": {"Co-Al": {"shortest_A": 2.85, "within_2.96_A": {"pairs_per_nm2": 0.9, "mean_A": 2.85}}, "Co-N": {"shortest_A": 2.1, "within_2.36_A": {"pairs_per_nm2": 2.7, "mean_A": 2.16}}, "Si-Al": {"shortest_A": 2.71, "within_2.78_A": {"pairs_per_nm2": 5.4, "mean_A": 2.74}}, "Si-N": {"shortest_A": 1.81, "within_2.18_A": {"pairs_per_nm2": 9.1, "mean_A": 1.85}}}, "a_layer_of_the_wire": "It has 3 planes, over which its values are means. The outermost plane is 1.77 Å from the partner's first layer.", "work_of_separation_J_m2": 3.28, "work_of_adhesion_against_a_perfect_face_J_m2": 3.28, "work_of_parting_one_layer_within_the_wire_J_m2": 2.78, "found_by": "learned potentials' searches over translations and the number of the wire's formula units, with the lowest forms relaxed in r²SCAN. The orientation and termination were chosen, and the interface was kept sharp."}, "in_the_perfect_crystal": [{"defect": "the Co interstitial", "searched": {"PET-OMAT": {"starts": 148, "forms": 12, "paths": 334}, "r²SCAN": {"forms": 8, "paths": 1}}, "forms": [{"form": "A", "atoms_between_sites": ["Co"], "Co_atom_farthest_off_a_site": {"neighbours_A": {"Si": [2.41, 2.41, 2.41, 2.41, 2.41, 2.41, 2.41, 2.42], "Co": [2.58, 2.58, 2.58, 2.58, 2.58, 2.58]}, "next_atom_beyond_those_A": 4.4, "Voronoi_volume_A3": 10.1, "from_the_nearest_Co_site_A": 2.66, "Bader_charge_e": -0.16}, "host_atoms_well_off_their_sites": 1, "over_the_lowest_form_eV": {"r²SCAN": 0.0}}, {"form": "B", "atoms_between_sites": ["Co", "Co"], "Co_atom_farthest_off_a_site": {"neighbours_A": {"Si": [2.4, 2.4, 2.41, 2.42, 2.42, 2.43, 2.44, 2.49], "Co": [2.55, 2.57, 2.57, 2.58, 2.59, 2.59]}, "next_atom_beyond_those_A": 4.31, "Voronoi_volume_A3": 10.2, "from_the_nearest_Co_site_A": 2.64, "Bader_charge_e": -0.15}, "host_atoms_well_off_their_sites": 2, "over_the_lowest_form_eV": {"r²SCAN": 1.27}}, {"form": "C", "atoms_between_sites": ["Co", "Co"], "Co_atom_farthest_off_a_site": {"neighbours_A": {"Si": [2.33, 2.34, 2.35, 2.36, 2.44, 2.44, 2.45, 2.45], "Co": [2.57, 2.58, 2.59, 2.61, 2.63]}, "next_atom_beyond_those_A": 3.69, "Voronoi_volume_A3": 10.4, "from_the_nearest_Co_site_A": 2.6, "Bader_charge_e": -0.3}, "host_atoms_well_off_their_sites": 2, "over_the_lowest_form_eV": {"r²SCAN": 1.5}}, {"form": "D", "atoms_between_sites": ["Co", "Co"], "Co_atom_farthest_off_a_site": {"neighbours_A": {"Si": [2.39, 2.39, 2.4, 2.4, 2.41, 2.41, 2.41, 2.41], "Co": [2.58, 2.58, 2.6, 2.6, 2.61, 2.61]}, "next_atom_beyond_those_A": 3.88, "Voronoi_volume_A3": 10.1, "from_the_nearest_Co_site_A": 2.65, "Bader_charge_e": -0.2}, "host_atoms_well_off_their_sites": 2, "over_the_lowest_form_eV": {"r²SCAN": 1.66}}, {"form": "E", "atoms_between_sites": ["Co", "Co"], "Co_atom_farthest_off_a_site": {"neighbours_A": {"Si": [2.27, 2.27, 2.27, 2.27, 2.57, 2.57, 2.57, 2.57], "Co": [2.6, 2.6, 2.6, 2.6, 2.9]}, "next_atom_beyond_those_A": 4.25, "Voronoi_volume_A3": 10.9, "from_the_nearest_Co_site_A": 2.39, "Bader_charge_e": -0.37}, "host_atoms_well_off_their_sites": 2, "over_the_lowest_form_eV": {"r²SCAN": 1.71}}, {"form": "F", "atoms_between_sites": ["Co", "Co"], "Co_atom_farthest_off_a_site": {"neighbours_A": {"Si": [2.4, 2.4, 2.4, 2.4, 2.41, 2.41, 2.41, 2.41], "Co": [2.58, 2.59, 2.6, 2.6, 2.6, 2.6]}, "next_atom_beyond_those_A": 4.39, "Voronoi_volume_A3": 10.1, "from_the_nearest_Co_site_A": 2.66, "Bader_charge_e": -0.18}, "host_atoms_well_off_their_sites": 2, "over_the_lowest_form_eV": {"r²SCAN": 1.82}}, {"form": "G", "atoms_between_sites": ["Co", "Co", "Co"], "Co_atom_farthest_off_a_site": {"neighbours_A": {"Si": [2.31, 2.32, 2.35, 2.35, 2.39, 2.39, 2.4, 2.4], "Co": [2.58, 2.58, 2.59, 2.59]}, "next_atom_beyond_those_A": 3.7, "Voronoi_volume_A3": 10.2, "from_the_nearest_Co_site_A": 2.65, "Bader_charge_e": -0.4}, "host_atoms_well_off_their_sites": 3, "over_the_lowest_form_eV": {"r²SCAN": 2.73}}, {"form": "H", "atoms_between_sites": ["Co", "Co", "Co"], "Co_atom_farthest_off_a_site": {"neighbours_A": {"Si": [2.34, 2.36, 2.38, 2.42, 2.43, 2.43, 2.44, 2.46], "Co": [2.54, 2.56, 2.56, 2.58, 2.72]}, "next_atom_beyond_those_A": 4.25, "Voronoi_volume_A3": 10.4, "from_the_nearest_Co_site_A": 2.59, "Bader_charge_e": -0.25}, "host_atoms_well_off_their_sites": 3, "over_the_lowest_form_eV": {"r²SCAN": 2.85}}], "main_hops": [{"hop": 1, "between_forms": ["A", "E"], "atoms_that_move_A": [["Co", 2.47]], "Co_at_the_top": {"neighbours_A": {"Si": [2.17, 2.17, 2.17, 2.17]}, "next_atom_beyond_those_A": 2.92, "Voronoi_volume_A3": 13.6, "Bader_charge_e": -0.78}, "top_over_its_two_ends_eV": {"r²SCAN": [2.7, 0.99]}, "top_over_the_lowest_form_eV": {"r²SCAN": 2.7}}], "lowest_route_in_any_direction": {"hops_in_a_repeat": 2, "repeat_A": 5.32, "highest_hop": 1, "migration_barrier_eV": {"r²SCAN": 2.7, "PBEsol": 2.58, "RPBE": 2.33}}}], "at_the_interface": [{"defect": "the Co interstitial", "searched": {"PET-OMAT": {"starts": 369, "forms": 122, "paths": 756}, "r²SCAN": {"forms": 28, "paths": 19, "further_tops_looked_at": 23}}, "forms": [{"form": "A", "atoms_between_sites": ["Co"], "Co_atom_farthest_off_a_site": {"height_A": -3.32, "neighbours_A": {"Si": [2.24, 2.26, 2.34, 2.39, 2.41, 2.49, 2.59], "Co": [2.44, 2.45, 2.52, 2.55, 2.57]}, "next_atom_beyond_those_A": 3.36, "Voronoi_volume_A3": 10.4, "from_the_nearest_Co_site_A": 2.34, "Bader_charge_e": -0.33, "moment_muB": -0.04}, "host_atoms_well_off_their_sites": 1, "over_the_lowest_form_eV": {"r²SCAN": 0.0}}, {"form": "B", "atoms_between_sites": ["Co"], "Co_atom_farthest_off_a_site": {"height_A": -3.17, "neighbours_A": {"Si": [2.25, 2.3, 2.38, 2.42, 2.49, 2.49, 2.57], "Co": [2.45, 2.5, 2.56, 2.56, 2.62]}, "next_atom_beyond_those_A": 2.98, "Voronoi_volume_A3": 10.7, "from_the_nearest_Co_site_A": 2.34, "Bader_charge_e": -0.22, "moment_muB": -0.06}, "host_atoms_well_off_their_sites": 1, "over_the_lowest_form_eV": {"r²SCAN": 0.14}}, {"form": "C", "atoms_between_sites": ["Co"], "Co_atom_farthest_off_a_site": {"height_A": -3.39, "neighbours_A": {"Si": [2.26, 2.27, 2.37, 2.41, 2.43, 2.44, 2.44, 2.59], "Co": [2.48, 2.49, 2.52, 2.54, 2.62, 2.63]}, "next_atom_beyond_those_A": 4.2, "Voronoi_volume_A3": 9.8, "from_the_nearest_Co_site_A": 2.42, "Bader_charge_e": -0.27, "moment_muB": -0.01}, "host_atoms_well_off_their_sites": 1, "over_the_lowest_form_eV": {"r²SCAN": 0.24}}, {"form": "D", "atoms_between_sites": ["Co", "Co", "Co"], "Co_atom_farthest_off_a_site": {"height_A": -0.88, "neighbours_A": {"N": [2.04], "Si": [2.16, 2.17, 2.33, 2.35], "Co": [2.46]}, "next_atom_beyond_those_A": 2.74, "Voronoi_volume_A3": 11.3, "from_the_nearest_Co_site_A": 1.28, "Bader_charge_e": -0.49, "moment_muB": 0.83}, "host_atoms_well_off_their_sites": 2, "over_the_lowest_form_eV": {"r²SCAN": 0.24}}, {"form": "E", "atoms_between_sites": ["Co", "Co"], "Co_atom_farthest_off_a_site": {"height_A": -3.12, "neighbours_A": {"Si": [2.25, 2.31, 2.33, 2.39, 2.49, 2.55], "Co": [2.57, 2.58, 2.58, 2.61, 2.61]}, "next_atom_beyond_those_A": 2.89, "Voronoi_volume_A3": 11.4, "from_the_nearest_Co_site_A": 2.33, "Bader_charge_e": -0.14, "moment_muB": 0.47}, "host_atoms_well_off_their_sites": 1, "over_the_lowest_form_eV": {"r²SCAN": 0.26}}, {"form": "F", "atoms_between_sites": ["Co", "Co", "Co", "Si"], "Co_atom_farthest_off_a_site": {"height_A": -3.18, "neighbours_A": {"Si": [2.26, 2.32, 2.34, 2.38, 2.46, 2.57, 2.6], "Co": [2.51, 2.52, 2.55, 2.58, 2.74]}, "next_atom_beyond_those_A": 3.16, "Voronoi_volume_A3": 11.2, "from_the_nearest_Co_site_A": 2.11, "Bader_charge_e": -0.21, "moment_muB": 0.3}, "host_atoms_well_off_their_sites": 1, "over_the_lowest_form_eV": {"r²SCAN": 0.29}}, {"form": "G", "atoms_between_sites": ["Co", "Co", "Co", "Co", "Si"], "Co_atom_farthest_off_a_site": {"height_A": -3.18, "neighbours_A": {"Si": [2.24, 2.24, 2.33, 2.41, 2.48, 2.53, 2.54], "Co": [2.49, 2.53, 2.54, 2.56, 2.64]}, "next_atom_beyond_those_A": 2.92, "Voronoi_volume_A3": 10.7, "from_the_nearest_Co_site_A": 2.05, "Bader_charge_e": -0.29, "moment_muB": -0.0}, "host_atoms_well_off_their_sites": 3, "over_the_lowest_form_eV": {"r²SCAN": 0.33}}, {"form": "H", "atoms_between_sites": ["Co"], "Co_atom_farthest_off_a_site": {"height_A": -3.14, "neighbours_A": {"Si": [2.22, 2.27, 2.33, 2.33, 2.49, 2.57, 2.63, 2.75], "Co": [2.44, 2.5, 2.65, 2.68, 2.69, 2.9]}, "next_atom_beyond_those_A": 3.99, "Voronoi_volume_A3": 10.5, "from_the_nearest_Co_site_A": 2.41, "Bader_charge_e": -0.31}, "host_atoms_well_off_their_sites": 1, "over_the_lowest_form_eV": {"r²SCAN": 0.36}}, {"form": "I", "atoms_between_sites": ["Co"], "Co_atom_farthest_off_a_site": {"height_A": -3.31, "neighbours_A": {"Si": [2.28, 2.33, 2.34, 2.38, 2.39, 2.43, 2.43, 2.63], "Co": [2.55, 2.55, 2.55, 2.55, 2.58, 2.7]}, "next_atom_beyond_those_A": 4.14, "Voronoi_volume_A3": 10.0, "from_the_nearest_Co_site_A": 2.57, "Bader_charge_e": -0.25, "moment_muB": 0.22}, "host_atoms_well_off_their_sites": 1, "over_the_lowest_form_eV": {"r²SCAN": 0.49}}, {"form": "J", "atoms_between_sites": ["Co", "Co", "Co", "Co", "Si", "Si", "Si"], "Co_atom_farthest_off_a_site": {"height_A": -2.08, "neighbours_A": {"Si": [2.13, 2.23, 2.25, 2.32, 2.45, 2.55], "Co": [2.42, 2.61]}, "next_atom_beyond_those_A": 2.9, "Voronoi_volume_A3": 12.2, "from_the_nearest_Co_site_A": 1.4, "Bader_charge_e": -0.74, "moment_muB": 0.2}, "host_atoms_well_off_their_sites": 4, "over_the_lowest_form_eV": {"r²SCAN": 0.53}}, {"form": "K", "atoms_between_sites": ["Co"], "Co_atom_farthest_off_a_site": {"height_A": -3.35, "neighbours_A": {"Si": [2.22, 2.29, 2.35, 2.37, 2.44, 2.45, 2.45], "Co": [2.46, 2.48, 2.48, 2.52, 2.55, 2.64]}, "next_atom_beyond_those_A": 3.62, "Voronoi_volume_A3": 9.9, "from_the_nearest_Co_site_A": 2.35, "Bader_charge_e": -0.33}, "host_atoms_well_off_their_sites": 1, "over_the_lowest_form_eV": {"r²SCAN": 0.6}}, {"form": "L", "atoms_between_sites": ["Co", "Co", "Co", "Si"], "Co_atom_farthest_off_a_site": {"height_A": -2.34, "neighbours_A": {"Si": [2.13, 2.19, 2.32, 2.33, 2.55], "Co": [2.38, 2.63, 2.64]}, "next_atom_beyond_those_A": 2.78, "Voronoi_volume_A3": 11.6, "from_the_nearest_Co_site_A": 2.12, "Bader_charge_e": -0.52, "moment_muB": 0.39}, "host_atoms_well_off_their_sites": 4, "over_the_lowest_form_eV": {"r²SCAN": 0.71}}, {"form": "M", "atoms_between_sites": ["Co", "Co", "Co", "Si", "Si"], "Co_atom_farthest_off_a_site": {"height_A": -2.32, "neighbours_A": {"Si": [2.12, 2.17, 2.31, 2.31, 2.54], "Co": [2.37, 2.62, 2.63]}, "next_atom_beyond_those_A": 2.73, "Voronoi_volume_A3": 11.6, "from_the_nearest_Co_site_A": 1.6, "Bader_charge_e": -0.6, "moment_muB": 0.27}, "host_atoms_well_off_their_sites": 4, "over_the_lowest_form_eV": {"r²SCAN": 0.74}}, {"form": "N", "atoms_between_sites": ["Co", "Co", "Si"], "Co_atom_farthest_off_a_site": {"height_A": -2.27, "neighbours_A": {"Si": [2.14, 2.21, 2.25, 2.36, 2.47], "Co": [2.4, 2.46, 2.48]}, "next_atom_beyond_those_A": 3.29, "Voronoi_volume_A3": 12.0, "from_the_nearest_Co_site_A": 1.44, "Bader_charge_e": -0.54, "moment_muB": 0.65}, "host_atoms_well_off_their_sites": 2, "over_the_lowest_form_eV": {"r²SCAN": 0.9}}], "main_hops": [{"hop": 1, "between_forms": ["J", "D"], "atoms_that_move_A": [["Si", 1.72], ["Co", 1.58], ["Co", 1.06], ["Co", 0.87], ["Si", 0.81]], "Si_at_the_top": {"height_A": -0.66, "neighbours_A": {"N": [2.08, 2.2], "Co": [2.17, 2.36, 2.42, 2.52], "Si": [2.44], "Al": [2.64]}, "next_atom_beyond_those_A": 2.78, "Voronoi_volume_A3": 11.1, "Bader_charge_e": 1.08, "moment_muB": -0.01}, "top_over_its_two_ends_eV": {"r²SCAN": [0.81, 1.1]}, "top_over_the_lowest_form_eV": {"r²SCAN": 1.35}}, {"hop": 2, "between_forms": ["L", "G"], "atoms_that_move_A": [["Co", 2.33], ["Co", 2.11]], "Co_at_the_top": {"height_A": -2.42, "neighbours_A": {"Si": [2.11, 2.32, 2.36, 2.43, 2.46, 2.56], "Co": [2.54, 2.66, 2.7, 2.71]}, "next_atom_beyond_those_A": 2.95, "Voronoi_volume_A3": 11.9, "Bader_charge_e": -0.34, "moment_muB": 0.62}, "top": "A saddle that converged only to 0.12 eV/Å.", "top_over_its_two_ends_eV": {"r²SCAN": [0.69, 1.08]}, "top_over_the_lowest_form_eV": {"r²SCAN": 1.41}}, {"hop": 3, "between_forms": ["M", "K"], "atoms_that_move_A": [["Co", 1.53], ["Si", 1.52], ["Co", 1.33], ["Co", 1.2], ["Si", 0.9]], "Co_at_the_top": {"height_A": -1.13, "neighbours_A": {"N": [2.21], "Si": [2.28, 2.29, 2.3, 2.46, 2.52, 2.66, 2.7], "Co": [2.7]}, "next_atom_beyond_those_A": 2.96, "Voronoi_volume_A3": 11.9, "Bader_charge_e": -0.3, "moment_muB": 0.43}, "top_over_its_two_ends_eV": {"r²SCAN": [0.67, 0.81]}, "top_over_the_lowest_form_eV": {"r²SCAN": 1.41}}, {"hop": 4, "between_forms": ["N", "I"], "atoms_that_move_A": [["Co", 1.85], ["Co", 1.58], ["Si", 1.05]], "Co_at_the_top": {"height_A": -2.53, "neighbours_A": {"Si": [2.13, 2.17, 2.24, 2.27]}, "next_atom_beyond_those_A": 2.54, "Voronoi_volume_A3": 11.7, "Bader_charge_e": -0.59}, "top_over_its_two_ends_eV": {"r²SCAN": [0.83, 1.24]}, "top_over_the_lowest_form_eV": {"r²SCAN": 1.73}}], "lowest_route_along_[-101]": {"highest_hop": 4, "migration_barrier_eV": {"r²SCAN": 1.73, "PBEsol": 1.82, "RPBE": 1.4}}, "lowest_route_along_[1-21]": {"highest_hop": 4, "migration_barrier_eV": {"r²SCAN": 1.73, "PBEsol": 1.82, "RPBE": 1.4}}}], "result": {"in the perfect crystal": {"migration_barrier_eV": {"r²SCAN": 2.7, "PBEsol": 2.58, "RPBE": 2.33}}, "along [-101]": {"migration_barrier_eV": {"r²SCAN": 1.73, "PBEsol": 1.82, "RPBE": 1.4}}, "along [1-21]": {"migration_barrier_eV": {"r²SCAN": 1.73, "PBEsol": 1.82, "RPBE": 1.4}}, "segregation_energy_eV_negative_if_bound": {"r²SCAN": 0.2, "PBEsol": 0.16, "RPBE": 0.14}, "easiest_top_over_the_lowest_state_in_the_perfect_crystal_eV": {"r²SCAN": 1.94, "PBEsol": 1.98, "RPBE": 1.55}, "easiest_direction_less_the_perfect_crystal_eV": {"r²SCAN": -0.96, "PBEsol": -0.76, "RPBE": -0.93}, "agreement": "The methods agree on the sign. In r²SCAN, PBEsol and RPBE the migration barrier is lower along the interface. They span 0.20 eV, or 21% of the largest.", "with_the_segregation_energy_counted": {"about": "That difference plus the segregation energy is the change in the activation energy of the flux that this defect carries, while it's dilute and in equilibrium with the perfect crystal. A strongly bound one soon fills its sites, and then gains less. Another defect may carry more.", "easiest_direction_less_the_perfect_crystal_eV": {"r²SCAN": -0.76, "PBEsol": -0.6, "RPBE": -0.78}, "agreement": "The methods agree on the sign. In r²SCAN, PBEsol and RPBE that flux has a lower activation energy along the interface. They span 0.18 eV, or 23% of the largest."}, "log10_rates": {"about": "The common logarithm of (kT/h) exp(−E/kT), per second, with that migration barrier as E. The prefactor is assumed, and entropies and correlation are left out, so it may be off by a few powers of ten. It's for a defect that is already there.", "at_100_C": {"easiest direction": {"r²SCAN": -10.5, "PBEsol": -11.7, "RPBE": -6.0, "spread": 5.7}, "perfect crystal": {"r²SCAN": -23.6, "PBEsol": -22.0, "RPBE": -18.6, "spread": 5.0}}, "at_400_C": {"easiest direction": {"r²SCAN": 0.2, "PBEsol": -0.5, "RPBE": 2.7, "spread": 3.2}, "perfect crystal": {"r²SCAN": -7.1, "PBEsol": -6.2, "RPBE": -4.3, "spread": 2.8}}}}, "structures": {"of": "the Co interstitial, at the interface, relaxed in r²SCAN", "cell_A": [[11.2757, 0.0, 0.0], [-5.6379, 9.765, 0.0], [-1.1469, 0.1713, 22.6088]], "interface_at_z_A": 11.3, "symbols": "Si Si Si Si Si Si Si Si Si Si Si Si Si Si Si Si Si Si N N N N N N N N N N N N N Al Al Al Al Al Al Al Al Al Al Al Al Al Co Co Co Co Co Co Co Co Co Si Si Si Si Si Si Si Si Si Si Si Si Si Si Si Si Si Si Si Si Si Si Si Si Si Si Si Si Si Si Si Si Si Si Si Si Si Si Si Si Si Si Si Si Si Si Si Si Si Si Si Si Si Si N N N N N N N N N N N N N Al Al Al Al Al Al Al Al Al Al Al Al Al N N N N N N N N N N N N N Al Al Al Al Al Al Al Al Al Al Al Al Al N N N N N N N N N N N N N Al Al Al Al Al Al Al Al Al Al Al Al Al Co Co Co Co Co Co Co Co Co Co Co Co Co Co Co Co Co Co Co Co Co Co Co Co Co Co Co Co", "lowest_form_A": [[-1.66, 1.29, 22.55], [-3.59, 4.56, 22.59], [-5.46, 7.83, 22.55], [2.06, 1.28, 22.57], [0.18, 4.5, 22.49], [-1.71, 7.85, 22.47], [5.85, 1.31, 22.58], [3.94, 4.51, 22.59], [2.11, 7.81, 22.47], [8.86, 2.17, 1.31], [6.99, 5.48, 1.27], [5.12, 8.71, 1.32], [1.3, 2.18, 1.35], [-0.53, 5.49, 1.17], [-2.42, 8.76, 1.32], [5.07, 2.21, 1.34], [3.2, 5.46, 1.18], [1.36, 8.71, 1.2], [-2.8, 5.92, 19.61], [-0.65, 3.71, 19.62], [0.18, 6.71, 19.48], [1.49, 1.47, 19.69], [2.35, 4.53, 19.62], [3.19, 7.51, 19.62], [-2.01, 8.93, 19.64], [4.49, 2.23, 19.63], [5.42, 5.24, 19.62], [-5.02, 8.21, 19.68], [0.99, 9.7, 19.61], [7.56, 2.94, 19.61], [9.72, 0.72, 19.68], [-3.3, 7.63, 20.3], [-1.04, 5.48, 20.21], [-0.27, 8.39, 20.2], [1.12, 3.25, 20.29], [1.86, 6.28, 20.2], [2.72, 9.28, 20.29], [3.26, 0.92, 20.27], [4.09, 4.0, 20.19], [4.89, 6.96, 20.27], [0.18, 0.21, 20.4], [6.23, 1.71, 20.18], [7.14, 4.7, 20.18], [-1.97, 2.52, 20.27], [3.28, 9.76, 0.37], [6.97, 3.29, 0.58], [5.11, 6.55, 0.4], [1.34, 0.04, 0.41], [-0.55, 3.27, 0.43], [-2.42, 6.64, 0.38], [5.09, 0.06, 0.42], [3.14, 3.25, 0.44], [0.19, 6.72, 22.59], [1.33, 0.03, 2.78], [-0.54, 3.25, 2.77], [-2.42, 6.56, 2.74], [5.09, 0.04, 2.77], [3.2, 3.26, 2.8], [1.34, 6.55, 2.71], [8.86, 0.01, 2.74], [6.96, 3.26, 2.85], [5.09, 6.56, 2.75], [-0.55, 1.09, 4.43], [-2.4, 4.37, 4.15], [-4.32, 7.63, 4.32], [3.19, 1.1, 4.45], [1.34, 4.36, 4.3], [-0.53, 7.62, 4.29], [6.98, 1.08, 4.38], [5.07, 4.38, 4.28], [3.2, 7.62, 4.32], [-2.41, 8.71, 5.75], [1.33, 2.12, 5.93], [-0.5, 5.46, 5.72], [1.32, 8.69, 5.8], [5.08, 2.14, 5.9], [3.18, 5.46, 5.74], [5.05, 8.76, 5.89], [8.87, 2.11, 5.83], [6.93, 5.5, 5.76], [-4.38, 9.8, 7.78], [-0.57, 3.36, 7.12], [-2.45, 6.4, 7.12], [-0.5, 9.75, 7.33], [3.19, 3.25, 7.27], [1.32, 6.48, 7.45], [3.2, 9.61, 7.6], [6.99, 3.31, 7.09], [5.05, 6.58, 7.14], [-0.58, 7.32, 8.92], [3.01, 0.77, 10.63], [1.46, 4.24, 8.91], [3.22, 7.26, 8.87], [6.96, 0.58, 9.06], [5.2, 3.76, 8.79], [-4.5, 7.45, 8.95], [-0.77, 0.8, 9.22], [-2.42, 4.21, 8.69], [-2.88, 8.2, 10.52], [1.2, 2.34, 10.42], [-0.74, 5.26, 10.29], [0.7, 8.45, 10.56], [5.47, 1.83, 10.37], [3.57, 4.62, 10.36], [4.95, 7.79, 10.52], [8.96, 2.2, 10.34], [7.03, 4.95, 10.2], [-3.11, 7.8, 12.29], [-1.03, 5.39, 12.12], [-0.05, 8.49, 12.24], [1.09, 3.06, 12.15], [1.91, 6.22, 12.21], [2.78, 9.28, 12.24], [3.22, 0.97, 12.41], [3.98, 4.16, 12.14], [4.97, 7.16, 12.22], [0.24, 0.21, 12.33], [6.06, 1.8, 12.15], [7.08, 4.82, 12.06], [9.18, 2.41, 12.13], [-2.78, 5.98, 12.65], [-0.68, 3.6, 12.67], [0.24, 6.7, 12.77], [1.48, 1.4, 12.95], [2.24, 4.49, 12.77], [3.16, 7.53, 12.75], [-1.8, 9.02, 12.87], [4.4, 2.37, 12.82], [5.34, 5.36, 12.68], [-4.92, 8.29, 12.84], [1.11, 9.86, 12.82], [7.45, 3.02, 12.65], [9.76, 0.66, 12.75], [-2.84, 5.96, 14.58], [-0.68, 3.68, 14.58], [0.17, 6.72, 14.66], [1.49, 1.47, 14.79], [2.32, 4.46, 14.66], [3.22, 7.5, 14.67], [-1.93, 8.99, 14.73], [4.49, 2.29, 14.7], [5.38, 5.26, 14.6], [-4.97, 8.22, 14.72], [1.06, 9.8, 14.7], [7.53, 3.0, 14.58], [9.74, 0.72, 14.67], [-3.24, 7.71, 15.26], [-1.12, 5.44, 15.19], [-0.21, 8.49, 15.27], [1.03, 3.22, 15.29], [1.92, 6.24, 15.22], [2.8, 9.26, 15.25], [3.24, 0.98, 15.31], [4.07, 4.03, 15.26], [4.96, 7.0, 15.25], [0.18, 0.21, 15.3], [6.24, 1.77, 15.26], [7.12, 4.75, 15.2], [-2.0, 2.47, 15.21], [-3.28, 7.71, 17.15], [-1.12, 5.44, 17.08], [-0.25, 8.48, 17.14], [1.05, 3.23, 17.17], [1.93, 6.24, 17.11], [2.78, 9.25, 17.15], [3.22, 0.96, 17.19], [4.08, 4.0, 17.16], [4.95, 6.99, 17.15], [0.18, 0.21, 17.2], [6.24, 1.74, 17.15], [7.12, 4.72, 17.11], [-1.99, 2.47, 17.12], [-2.83, 5.96, 17.71], [-0.68, 3.71, 17.73], [0.18, 6.71, 17.63], [1.48, 1.46, 17.78], [2.34, 4.5, 17.73], [3.21, 7.5, 17.72], [-1.99, 8.96, 17.74], [4.5, 2.24, 17.74], [5.4, 5.25, 17.73], [-5.01, 8.23, 17.77], [1.04, 9.73, 17.72], [7.56, 2.97, 17.72], [9.72, 0.72, 17.77], [5.08, 8.72, 3.59], [8.87, 2.14, 3.57], [6.96, 5.48, 3.51], [-2.42, 8.72, 3.55], [1.32, 2.16, 3.64], [-0.51, 5.47, 3.43], [1.33, 8.71, 3.48], [5.08, 2.17, 3.63], [3.19, 5.46, 3.45], [-4.33, 7.7, 6.64], [-0.59, 1.1, 6.95], [-2.43, 4.34, 6.37], [-0.53, 7.58, 6.62], [3.18, 1.03, 6.86], [1.35, 4.38, 6.62], [3.15, 7.6, 6.61], [7.05, 1.07, 6.81], [5.06, 4.41, 6.6], [-2.56, 6.34, 9.36], [-4.8, 9.56, 10.31], [-0.54, 3.13, 9.31], [1.5, 6.3, 10.09], [3.38, 2.58, 9.42], [5.1, 5.94, 9.26], [2.98, 9.15, 10.14], [7.15, 2.82, 9.25], [-2.45, 8.48, 7.98], [-0.9, 9.59, 9.52]], "top_of_the_easiest_route_A": [[-1.66, 1.29, 22.55], [-3.59, 4.56, 22.59], [-5.46, 7.83, 22.55], [2.06, 1.28, 22.57], [0.18, 4.5, 22.49], [-1.71, 7.85, 22.47], [5.85, 1.31, 22.58], [3.94, 4.51, 22.59], [2.11, 7.81, 22.47], [8.86, 2.17, 1.31], [6.99, 5.48, 1.27], [5.12, 8.71, 1.32], [1.3, 2.18, 1.35], [-0.53, 5.49, 1.17], [-2.42, 8.76, 1.32], [5.07, 2.21, 1.34], [3.2, 5.46, 1.18], [1.36, 8.71, 1.2], [-2.8, 5.92, 19.61], [-0.65, 3.71, 19.62], [0.18, 6.71, 19.48], [1.49, 1.47, 19.69], [2.35, 4.53, 19.62], [3.19, 7.51, 19.62], [-2.01, 8.93, 19.64], [4.49, 2.23, 19.63], [5.42, 5.24, 19.62], [-5.02, 8.21, 19.68], [0.99, 9.7, 19.61], [7.56, 2.94, 19.61], [9.72, 0.72, 19.68], [-3.3, 7.63, 20.3], [-1.04, 5.48, 20.21], [-0.27, 8.39, 20.2], [1.12, 3.25, 20.29], [1.86, 6.28, 20.2], [2.72, 9.28, 20.29], [3.26, 0.92, 20.27], [4.09, 4.0, 20.19], [4.89, 6.96, 20.27], [0.18, 0.21, 20.4], [6.23, 1.71, 20.18], [7.14, 4.7, 20.18], [-1.97, 2.52, 20.27], [3.28, 9.76, 0.37], [6.97, 3.29, 0.58], [5.11, 6.55, 0.4], [1.34, 0.04, 0.41], [-0.55, 3.27, 0.43], [-2.42, 6.64, 0.38], [5.09, 0.06, 0.42], [3.14, 3.25, 0.44], [0.19, 6.72, 22.59], [1.32, 0.03, 2.78], [-0.54, 3.25, 2.78], [-2.42, 6.56, 2.74], [5.09, 0.04, 2.77], [3.2, 3.24, 2.8], [1.35, 6.54, 2.7], [8.87, 0.03, 2.74], [6.98, 3.27, 2.84], [5.1, 6.53, 2.75], [-0.55, 1.06, 4.43], [-2.39, 4.38, 4.25], [-4.31, 7.64, 4.3], [3.2, 1.1, 4.44], [1.34, 4.35, 4.32], [-0.54, 7.62, 4.21], [6.98, 1.08, 4.35], [5.09, 4.37, 4.27], [3.19, 7.59, 4.28], [-2.46, 8.77, 5.83], [1.32, 2.09, 5.94], [-0.48, 5.48, 5.7], [1.32, 8.69, 5.74], [5.11, 2.14, 5.88], [3.21, 5.4, 5.72], [5.01, 8.7, 5.82], [8.88, 2.16, 5.82], [6.98, 5.5, 5.77], [-4.34, 9.76, 7.7], [-0.53, 3.21, 7.1], [-2.46, 6.63, 7.08], [-0.54, 9.74, 7.27], [3.24, 3.25, 7.23], [1.2, 6.52, 7.4], [3.12, 9.55, 7.34], [7.08, 3.32, 7.1], [5.05, 6.56, 7.14], [-0.74, 7.48, 8.72], [2.9, 0.81, 10.57], [1.96, 4.45, 8.94], [3.15, 7.11, 8.85], [6.92, 0.48, 9.02], [5.31, 3.68, 8.72], [-4.5, 7.41, 8.86], [-1.11, 0.17, 9.23], [-2.28, 3.92, 8.85], [-2.86, 8.15, 10.41], [1.17, 2.64, 10.38], [-0.85, 5.72, 10.53], [0.42, 8.51, 10.57], [5.48, 1.8, 10.36], [3.93, 4.46, 10.49], [4.89, 7.71, 10.49], [8.98, 1.95, 10.37], [7.06, 4.85, 10.2], [-3.14, 7.8, 12.2], [-1.07, 5.44, 12.25], [-0.14, 8.52, 12.3], [1.06, 3.15, 12.14], [1.92, 6.23, 12.23], [2.75, 9.26, 12.29], [3.17, 0.98, 12.36], [4.03, 4.14, 12.24], [4.98, 7.16, 12.22], [0.22, 0.22, 12.26], [6.05, 1.78, 12.15], [7.09, 4.8, 12.07], [9.19, 2.38, 12.12], [-2.84, 6.0, 12.7], [-0.71, 3.62, 12.69], [0.27, 6.74, 12.82], [1.43, 1.43, 12.89], [2.26, 4.53, 12.78], [3.16, 7.52, 12.76], [-1.88, 9.03, 12.86], [4.4, 2.32, 12.84], [5.39, 5.38, 12.74], [-4.92, 8.32, 12.8], [1.09, 9.84, 12.83], [7.45, 3.0, 12.65], [9.76, 0.63, 12.77], [-2.86, 5.98, 14.61], [-0.7, 3.69, 14.59], [0.17, 6.74, 14.7], [1.47, 1.48, 14.75], [2.32, 4.47, 14.67], [3.22, 7.5, 14.68], [-1.96, 9.0, 14.72], [4.49, 2.28, 14.71], [5.39, 5.27, 14.64], [-4.98, 8.24, 14.7], [1.04, 9.8, 14.71], [7.53, 2.99, 14.58], [9.74, 0.72, 14.68], [-3.27, 7.73, 15.28], [-1.13, 5.46, 15.2], [-0.24, 8.51, 15.27], [1.03, 3.23, 15.29], [1.93, 6.24, 15.24], [2.79, 9.25, 15.25], [3.21, 0.99, 15.31], [4.07, 4.03, 15.27], [4.96, 7.02, 15.26], [0.18, 0.22, 15.3], [6.23, 1.77, 15.27], [7.12, 4.74, 15.22], [-2.01, 2.46, 15.22], [-3.29, 7.71, 17.16], [-1.12, 5.45, 17.09], [-0.26, 8.49, 17.14], [1.05, 3.23, 17.17], [1.93, 6.24, 17.12], [2.78, 9.25, 17.15], [3.21, 0.97, 17.19], [4.08, 4.0, 17.16], [4.96, 7.0, 17.16], [0.18, 0.22, 17.19], [6.24, 1.74, 17.16], [7.12, 4.72, 17.12], [-1.99, 2.47, 17.13], [-2.83, 5.96, 17.72], [-0.68, 3.72, 17.73], [0.18, 6.72, 17.63], [1.47, 1.47, 17.79], [2.34, 4.5, 17.74], [3.21, 7.5, 17.73], [-2.0, 8.97, 17.74], [4.5, 2.24, 17.74], [5.4, 5.25, 17.73], [-5.02, 8.23, 17.78], [1.04, 9.73, 17.72], [7.56, 2.97, 17.73], [9.72, 0.72, 17.77], [5.07, 8.7, 3.55], [8.87, 2.17, 3.58], [6.99, 5.46, 3.53], [-2.43, 8.73, 3.56], [1.32, 2.16, 3.64], [-0.51, 5.45, 3.42], [1.35, 8.71, 3.45], [5.08, 2.17, 3.62], [3.2, 5.43, 3.44], [-4.36, 7.72, 6.6], [-0.65, 0.98, 6.87], [-2.34, 4.45, 6.57], [-0.54, 7.64, 6.47], [3.18, 1.07, 6.86], [1.35, 4.4, 6.66], [3.11, 7.51, 6.58], [7.04, 1.09, 6.77], [5.13, 4.39, 6.6], [-2.56, 6.19, 9.28], [-4.78, 9.51, 10.1], [-0.52, 2.22, 9.13], [1.18, 6.54, 9.9], [-1.06, 9.64, 9.46], [3.4, 2.64, 9.45], [5.14, 5.86, 9.27], [2.74, 8.91, 10.21], [7.22, 2.69, 9.26], [-0.19, 4.72, 8.77]]}, "run_times": ["search for forms and paths on the learned potential PET-OMAT (213 atoms): 6,420 s on 16 vCPUs (AMD EPYC).", "r²SCAN relaxations of forms, paths and saddles in the DFT code, 60 runs (97 to 213 atoms): 193 to 16,538 s each on 8 vCPUs (AMD EPYC, AMD EPYC 9755, Intel Xeon).", "search for forms and paths on the learned potential PET-OMAT, 10 runs (97 to 213 atoms): 3 to 1,840 s each on 8 vCPUs (AMD EPYC, Intel Xeon).", "r²SCAN single point, with a search for lower electronic states, in the DFT code, 18 runs (213 atoms): 59 to 125 s each on one H100.", "PBEsol stresses of the perfect crystal, for its lattice, in the DFT code (3 atoms): 6 s on 16 vCPUs (AMD EPYC).", "PBEsol single point, with a search for lower electronic states, in the DFT code, 2 runs (213 atoms): 24 to 26 s each on one H100.", "RPBE stresses of the perfect crystal, for its lattice, in the DFT code (3 atoms): 6 s on 16 vCPUs (AMD EPYC).", "RPBE single point, with a search for lower electronic states, in the DFT code, 2 runs (213 atoms): 30 to 31 s each on one H100.", "r²SCAN single point, with a search for lower electronic states, in the DFT code (212 atoms): 70 s on one H200.", "PBEsol single point, with a search for lower electronic states, in the DFT code (212 atoms): 24 s on one H200.", "RPBE single point, with a search for lower electronic states, in the DFT code (212 atoms): 23 s on one H200.", "r²SCAN single point, with a search for lower electronic states, in the DFT code, 10 runs (96 to 97 atoms): 340 to 845 s each on 8 vCPUs (AMD EPYC, Intel Xeon).", "PBEsol single point, with a search for lower electronic states, in the DFT code, 3 runs (96 to 97 atoms): 219 to 286 s each on 8 vCPUs (AMD EPYC).", "RPBE single point, with a search for lower electronic states, in the DFT code, 3 runs (96 to 97 atoms): 174 to 328 s each on 8 vCPUs (AMD EPYC)."]}